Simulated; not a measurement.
{"formula": "K5BiO5", "space_group": "C2/c", "property": "Bader charges", "method": {"name": "r²SCAN, with Bader's analysis of the density", "program": "our DFT code", "known_error": "In our tests on over 100 crystals, our DFT code's and VASP's mean charges of an element differed by 0.01 e in the median, and by about 0.3 e at most, in perchlorates, where our DFT code's match a calculation with all the electrons."}, "notes": ["A Bader charge is not an oxidation state: in a salt it's usually smaller, and in an alloy it also counts how the atoms share the space.", "Our own script averages the atoms' charges, and gives any maximum of the density on a bond between two like atoms of a non-metal or metalloid to those atoms.", "The values leave out spin–orbit coupling.", "The remaining notes are on the crystal's structure and ground state.", "The gap in r²SCAN is typically 20 to 30% too narrow, by our tests."], "structure": {"cell": {"a": 6.968, "b": 11.784, "c": 11.006, "beta": 107.97}, "sites": [["K", "4e", 0, 0.0596, 0.25], ["K", "8f", 0.1031, 0.1385, 0.5396], ["K", "8f", 0.1237, 0.4084, 0.099], ["Bi", "4e", 0, 0.6525, 0.25], ["O", "4e", 0, 0.8289, 0.25], ["O", "8f", 0.1615, 0.3502, 0.6157], ["O", "8f", 0.2252, 0.4418, 0.878]], "relaxed_in": "r²SCAN", "starting_structure": "a guess, made by putting other elements into another crystal's structure, and relaxing or resizing it with learned potentials"}, "values": {"mean_charges_e": {"K": 0.82, "Bi": 2.35, "O": -1.29}, "mean_basin_volumes_Å3": {"K": 20.1, "Bi": 16.5, "O": 18.8}}, "ground_state": {"method": "r²SCAN", "program": "our DFT code", "energy_above_hull_meV_per_atom": 0, "magnetic_order": "none"}, "notes_on_the_results": {"notes": ["The basins leave out 2% of the cell, where the density is under 0.001 electrons per bohr³."]}, "run_times": {"this_property": ["Our DFT code, r²SCAN single point with Bader charges (22 atoms, 96 k-points): 20 s on 16 vCPUs (Intel Xeon)."]}}